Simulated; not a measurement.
{"material": "Fm-3m Ir(100) on Fm-3m CrN(100)", "family": "metals on semiconductors and insulators", "design": {"substrate": "CrN", "film": "Ir", "fit": 1}, "method": "One abrupt interface between two stoichiometric slabs in vacuum, at 0 K, with the film strained to the substrate. Indices are on the axes of each space group's standard setting. Each crystal was relaxed beforehand in r²SCAN+rVV10 in VASP. The learned potential PET-MAD ranked its faces and endings, and with D3 chose the arrangement, and but for magnetic metals and some other magnets set the film's thinning and inner displacements and each slab's far face, which DFT holds as they are. r²SCAN+rVV10 in our DFT code (PAW, 480 eV, dipole correction) relaxed up to 6 Å on each side of the interface, and the same atoms of each slab alone, for up to three pairs of endings. The values are those of the pair with the highest work of separation less the cost of its two cuts, which is the potential's less what the bare slabs gain in DFT. Band edges are those of the unstrained bulk crystals in HSE06, plus any spin–orbit shift from r²SCAN in VASP, lined up by the atoms' potentials in each slab's middle, and followed to the interface along any field there.", "check_against_measurements": {"summary": "The barriers were compared with published measurements on 249 pairs, whatever face was measured and with a pair's two barriers related by its measured gap, and were 0.45 eV off for electrons and 0.53 for holes (root mean square), with the largest misses on wide gaps. Their differences between two substrates under one metal beat predicting none, though for electrons only narrowly without the gaps of over 5 eV, but those between two metals on one substrate didn't: they were 0.44 eV off against 0.38, though 70% of those measured at 0.2 eV or more had the right sign. The works were compared with those of 62 pairs, mostly from liquid drops on ceramics or glass and then raised by 28% (the median by which the solid metals' calculated surface energies exceed their liquids' measured surface tensions), and were 0.76 J/m² too high on average, most of all on nitrides, SiC and diamond, and their differences were worse than predicting none (1.04 against 0.54 J/m²). The dipole is unchecked. Where two metals' barriers were calculated to differ by 0.65 eV or more, the measured difference was typically a third of that, so a ranking of metals is the calculation's, and may not hold in real contacts. The 25 electron barriers that were calculated at 0.6 eV or less, with 1.5 eV or more for holes, were 0.5 eV too low on average. About a fifth of the library was added after this comparison: most of its magnets, ordered alloys and semimetals, every crystal of over 24 atoms, and those with Pr, Nd or a noble gas. Eleven electron barriers with those metals, seven of them Cr's, were then 0.77 eV off, or 0.43 without Cr on BN, which was 2.2 eV too low. Three more were stopped unfinished.", "properties": {"electron barrier": {"bar": "missed, with an error in a change of substrate of 0.63 eV, against a bar of 0.40 and 1.31 for predicting no change", "least_change_taken_as_resolved": "0.65 eV"}, "hole barrier": {"bar": "missed, with an error in a change of substrate of 0.80 eV, against a bar of 0.40 and 1.71 for predicting no change", "least_change_taken_as_resolved": "0.8 eV"}}, "failed": {"a barrier's change between two metals on one substrate": "an error of 0.44 eV, against a bar of 0.40 and 0.38 for predicting no change", "work of separation": "an error in a change of 1.04 J/m², against a bar of 0.45 and 0.54 for predicting no change"}}, "known_limit": "Against measurements of liquid metals on crystals with a gap, this method's works of separation did worse than predicting no change. They are those of ideal, clean faces, and can be many times the measured ones, above all on diamond, SiC and nitrides. Our DFT code often warns that a k-mesh, which is shifted off Γ, lacks the crystal's symmetry. For 107 bulk crystals with that warning, the HSE06 gaps were within 0.1 eV of VASP's. Its effect on the slabs is untested.", "warnings": ["Real CrN has another antiferromagnetic order than this one.", "HSE06 can miss a magnet's gap by over 1 eV. It makes those of iron(III)'s and chromium(III)'s oxides too wide, and those of manganese(II)'s compounds too narrow.", "Nothing tests how far the two crystals would react in time, or whether this interface could be grown. Other faces, endings or oxygen contents can give very different values."], "caution": "Some of these results are doubtful; see the notes after them.", "substrate": {"formula": "CrN", "space_group": "Fm-3m", "lattice_lengths_A": [4.15, 4.15, 4.15], "face": "(100)", "cells_in_the_ending": 1, "outer_planes_before_relaxing": "Cr₂N₂, Cr₂N₂ at 2.1 Å", "on_the_relaxed_bare_face": "each element's outermost atom lies at a depth of 0.0 Å for N and 0.1 Å for Cr", "space_group_note": "The group is that without the spins. The cell was relaxed in a magnetic order of lower symmetry.", "hse06_gap_eV": 1.62, "r2scan_rvv10_gap_without_spin_orbit_coupling_eV": 0.29, "spin_orbit_coupling_included": false, "bare_ionisation_energy_eV": 4.9, "bare_electron_affinity_eV": 3.28}, "film": {"formula": "Ir", "space_group": "Fm-3m", "lattice_lengths_A": [3.833, 3.833, 3.833], "face": "(100)", "cells_in_the_ending": 1, "outer_planes_before_relaxing": "Ir, Ir at 1.9 Å", "note": "The lattice lengths are the unstrained crystal's, and the bare levels the strained film's.", "bare_work_function_eV": 5.78}, "fit": "5 cells of Ir(100) on 2 of CrN(100), with [031] along [01-1], in 34.4 Å² and 123 atoms; the film is strained by −1.5% and −4.9% in the plane and +2.4% along its normal", "values": {"electron_barrier_eV": 0.25, "hole_barrier_eV": 1.37, "work_of_separation_J_per_m2": 2.86, "shortest_distance_across_A": 2.17, "interface_dipole_eV": 2.25}, "standard_errors": {"electron_barrier_eV": 0.2, "hole_barrier_eV": 0.2, "interface_dipole_eV": 0.2}, "definitions": {"electron_barrier_eV": "The substrate's conduction edge less the Fermi level.", "hole_barrier_eV": "The Fermi level less the substrate's valence edge.", "work_of_separation_J_per_m2": "The energy to part the interface into two relaxed slabs, with the film still strained.", "shortest_distance_across_A": "The shortest distance between an atom of the substrate and one of the film.", "interface_dipole_eV": "How far joining raises the film's levels against the substrate's, from where a common vacuum level puts them.", "standard_errors": "Rough allowances for tied endings, a field in a slab, charge in r²SCAN's bands or a semimetal's gap on the k-mesh. They aren't statistical, and leave out the method's own error."}, "search": ["the learned potential PET-MAD, with D3's dispersion, relaxed 32 placings, and has a work of separation of 2.13 J/m² for this one", "CrN ends, before relaxing and in one cell of its face, in Cr₂N₂, Cr₂N₂ at 2.1 Å", "the potential has no spin, and was given Al in place of Cr", "in the search, magnetic CrN kept its bulk's structure throughout"], "other_endings": [], "bonding": "shortest distance across 2.17 Å (Ir–N, the film's atom first); contacts within 1.17 times their covalent radii and 0.7 Å of both atoms' shortest: Ir–N 11.6 per nm² at 2.17–2.20 Å, Ir–Cr 26.1 per nm² at 2.48–2.84 Å", "magnetism": ["bulk CrN is antiferromagnetic, with 2.8 µB on Cr, which came lowest from 3 collinear starts in VASP's r²SCAN before it was relaxed, by 23 meV for each magnetic atom; longer and non-collinear orders weren't tried, and the real crystal's may differ", "in our DFT code's spheres, which differ from VASP's, its magnetic atoms nearest the interface have 2.1 to 2.3 µB on Cr, against 2.3 µB on Cr at the bare face; inside the slab they have 2.4 µB on Cr", "CrN's cells are counted as magnetic ones, and its slab's moments needn't cancel", "with spins started as in the bulk, the joined cell has 0.4 µB, and its parts 0.0"], "moments_of_the_structures_atoms_bohr_magnetons": [2.42, -0.0, -2.42, 0.0, 2.35, 0.04, -2.35, -0.04, 2.37, -0.0, -2.37, 0.0, 2.36, -0.0, -2.36, 0.0, 2.36, 0.0, -2.36, -0.0, 2.36, 0.0, -2.37, -0.0, 2.37, -0.0, -2.37, 0.0, 2.36, -0.0, -2.36, 0.0, 2.35, -0.01, -2.34, 0.01, 2.33, -0.01, -2.34, 0.02, 2.33, -0.03, -2.14, 0.03, 2.42, -0.0, -2.42, 0.0, 2.35, 0.04, -2.35, -0.04, 2.37, -0.0, -2.37, 0.0, 2.36, -0.0, -2.36, 0.0, 2.36, 0.0, -2.36, -0.0, 2.37, 0.0, -2.37, -0.0, 2.36, -0.0, -2.37, 0.0, 2.36, -0.0, -2.36, 0.0, 2.34, -0.01, -2.34, 0.01, 2.33, -0.01, -2.34, 0.01, 2.14, -0.03, -2.22, 0.03, -0.0, -0.01, 0.01, -0.01, -0.01, 0.04, -0.04, -0.01, -0.0, -0.01, -0.0, -0.0, -0.0, 0.1, -0.0, -0.0, 0.01, 0.0, -0.01, 0.0, 0.0, -0.02, -0.01, 0.01, -0.01, -0.01, 0.04, -0.02, -0.01, 0.0, -0.01, -0.0, -0.01, 0.03, 0.14], "structure": {"cell_A": [[0.0, 5.765, 0.0], [-5.971, 0.0, 0.0], [0.0, 0.0, 48.0]], "symbols": "Cr N Cr N Cr N Cr N Cr N Cr N Cr N Cr N Cr N Cr N Cr N Cr N Cr N Cr N Cr N Cr N Cr N Cr N Cr N Cr N Cr N Cr N Cr N Cr N Cr N Cr N Cr N Cr N Cr N Cr N Cr N Cr N Cr N Cr N Cr N Cr N Cr N Cr N Cr N Cr N Cr N Cr N Cr N Cr N Ir Ir Ir Ir Ir Ir Ir Ir Ir Ir Ir Ir Ir Ir Ir Ir Ir Ir Ir Ir Ir Ir Ir Ir Ir Ir Ir Ir Ir Ir Ir Ir Ir Ir Ir", "substrate_atoms": 88, "positions_from_the_learned_potential_A": [[-0.0, 1.84, 6.66], [-1.49, 3.28, 6.66], [-0.0, 4.72, 6.66], [-1.49, 0.4, 6.66], [-1.49, 3.38, 8.74], [-0.0, 4.83, 8.74], [-1.49, 0.5, 8.74], [-0.0, 1.94, 8.74], [-0.0, 4.93, 10.81], [-1.49, 0.61, 10.81], [-0.0, 2.05, 10.81], [-1.49, 3.49, 10.81], [-1.49, 0.71, 12.88], [-0.0, 2.15, 12.88], [-1.49, 3.59, 12.88], [-0.0, 5.03, 12.88], [-0.0, 2.26, 14.95], [-1.49, 3.7, 14.95], [-0.0, 5.14, 14.95], [-1.49, 0.82, 14.95], [-1.49, 3.8, 17.03], [-0.0, 5.24, 17.03], [-1.49, 0.92, 17.03], [-0.0, 2.36, 17.03], [-0.0, 5.35, 19.1], [-1.49, 1.02, 19.1], [-0.0, 2.47, 19.1], [-1.49, 3.91, 19.1], [-1.49, 1.13, 21.17], [-0.0, 2.57, 21.17], [-1.49, 4.01, 21.17], [-0.0, 5.45, 21.17], [-0.0, 2.67, 23.24], [-1.49, 4.12, 23.24], [-0.0, 5.56, 23.24], [-1.49, 1.23, 23.24], [-1.49, 4.22, 25.32], [0.0, 5.66, 25.32], [-1.49, 1.34, 25.32], [-0.0, 2.78, 25.32], [-2.99, -0.0, 27.39], [-1.49, 1.44, 27.39], [-2.99, 2.88, 27.39], [-1.49, 4.32, 27.39], [-2.99, 1.84, 6.66], [-4.48, 3.28, 6.66], [-2.99, 4.72, 6.66], [-4.48, 0.4, 6.66], [-4.48, 3.38, 8.74], [-2.99, 4.83, 8.74], [-4.48, 0.5, 8.74], [-2.99, 1.94, 8.74], [-2.99, 4.93, 10.81], [-4.48, 0.61, 10.81], [-2.99, 2.05, 10.81], [-4.48, 3.49, 10.81], [-4.48, 0.71, 12.88], [-2.99, 2.15, 12.88], [-4.48, 3.59, 12.88], [-2.99, 5.03, 12.88], [-2.99, 2.26, 14.95], [-4.48, 3.7, 14.95], [-2.99, 5.14, 14.95], [-4.48, 0.82, 14.95], [-4.48, 3.8, 17.03], [-2.99, 5.24, 17.03], [-4.48, 0.92, 17.03], [-2.99, 2.36, 17.03], [-2.99, 5.35, 19.1], [-4.48, 1.02, 19.1], [-2.99, 2.47, 19.1], [-4.48, 3.91, 19.1], [-4.48, 1.13, 21.17], [-2.99, 2.57, 21.17], [-4.48, 4.01, 21.17], [-2.99, 5.45, 21.17], [-2.99, 2.67, 23.24], [-4.48, 4.12, 23.24], [-2.99, 5.56, 23.24], [-4.48, 1.23, 23.24], [-4.48, 4.22, 25.32], [-2.99, 5.66, 25.32], [-4.48, 1.34, 25.32], [-2.99, 2.78, 25.32], [0.0, 0.0, 27.39], [-4.48, 1.44, 27.39], [0.0, 2.88, 27.39], [-4.48, 4.32, 27.39], [-0.6, 1.13, 41.34], [-4.78, 0.56, 39.44], [-0.6, 1.13, 37.48], [-4.78, 0.56, 35.51], [-0.61, 1.14, 33.54], [-4.82, 0.55, 31.6], [-0.73, 1.15, 29.55], [-4.18, 2.28, 41.34], [-2.39, 1.71, 39.44], [-4.19, 2.29, 37.48], [-2.4, 1.71, 35.51], [-4.19, 2.28, 33.55], [-2.39, 1.76, 31.6], [-4.24, 2.16, 29.54], [-5.37, 4.59, 41.34], [-3.59, 4.01, 39.44], [-5.38, 4.59, 37.48], [-3.59, 4.02, 35.51], [-5.37, 4.59, 33.55], [-3.59, 3.97, 31.6], [-5.25, 4.57, 29.56], [-2.99, 5.74, 41.34], [-1.2, 5.17, 39.44], [-2.99, 5.75, 37.48], [-1.2, 5.17, 35.51], [-2.99, 5.75, 33.53], [-1.15, 5.17, 31.59], [-2.99, 5.74, 29.88], [-1.79, 3.44, 41.34], [-0.0, 2.86, 39.44], [-1.8, 3.44, 37.48], [-0.01, 2.86, 35.51], [-1.79, 3.45, 33.55], [-0.0, 2.86, 31.56], [-1.73, 3.56, 29.54]], "relaxed_positions_A": [[0.0, 1.84, 6.66], [-1.49, 3.28, 6.66], [0.0, 4.72, 6.66], [-1.49, 0.4, 6.66], [-1.49, 3.38, 8.74], [0.0, 4.83, 8.74], [-1.49, 0.5, 8.74], [0.0, 1.94, 8.74], [0.0, 4.93, 10.81], [-1.49, 0.61, 10.81], [0.0, 2.05, 10.81], [-1.49, 3.49, 10.81], [-1.49, 0.71, 12.88], [0.0, 2.15, 12.88], [-1.49, 3.59, 12.88], [0.0, 5.03, 12.88], [0.0, 2.26, 14.95], [-1.49, 3.7, 14.95], [0.0, 5.14, 14.95], [-1.49, 0.82, 14.95], [-1.49, 3.8, 17.03], [0.0, 5.24, 17.03], [-1.49, 0.92, 17.03], [0.0, 2.36, 17.03], [0.0, 5.35, 19.1], [-1.49, 1.02, 19.1], [0.0, 2.47, 19.1], [-1.49, 3.91, 19.1], [-1.49, 1.13, 21.17], [0.0, 2.57, 21.17], [-1.49, 4.01, 21.17], [0.0, 5.45, 21.17], [0.0, 2.68, 23.23], [-1.49, 4.11, 23.25], [-0.0, 5.56, 23.23], [-1.49, 1.23, 23.25], [-1.5, 4.21, 25.28], [-0.0, 5.65, 25.29], [-1.48, 1.33, 25.29], [-0.0, 2.77, 25.33], [-2.97, 0.04, 27.35], [-1.45, 1.4, 27.44], [-3.01, 2.92, 27.31], [-1.52, 4.27, 27.44], [-2.99, 1.84, 6.66], [-4.48, 3.28, 6.66], [-2.99, 4.72, 6.66], [-4.48, 0.4, 6.66], [-4.48, 3.38, 8.74], [-2.99, 4.83, 8.74], [-4.48, 0.5, 8.74], [-2.99, 1.94, 8.74], [-2.99, 4.93, 10.81], [-4.48, 0.61, 10.81], [-2.99, 2.05, 10.81], [-4.48, 3.49, 10.81], [-4.48, 0.71, 12.88], [-2.99, 2.15, 12.88], [-4.48, 3.59, 12.88], [-2.99, 5.03, 12.88], [-2.99, 2.26, 14.95], [-4.48, 3.7, 14.95], [-2.99, 5.14, 14.95], [-4.48, 0.82, 14.95], [-4.48, 3.8, 17.03], [-2.99, 5.24, 17.03], [-4.48, 0.92, 17.03], [-2.99, 2.36, 17.03], [-2.99, 5.35, 19.1], [-4.48, 1.02, 19.1], [-2.99, 2.47, 19.1], [-4.48, 3.91, 19.1], [-4.48, 1.13, 21.17], [-2.99, 2.57, 21.17], [-4.48, 4.01, 21.17], [-2.99, 5.45, 21.17], [-2.99, 2.68, 23.23], [-4.48, 4.11, 23.25], [-2.99, 5.56, 23.24], [-4.48, 1.23, 23.25], [-4.49, 4.23, 25.29], [-2.99, 5.66, 25.29], [-4.47, 1.35, 25.3], [-2.98, 2.77, 25.3], [0.03, 0.03, 27.3], [-4.45, 1.48, 27.43], [-0.01, 2.89, 27.38], [-4.52, 4.35, 27.44], [-0.59, 1.16, 41.29], [-4.77, 0.58, 39.4], [-0.6, 1.16, 37.44], [-4.78, 0.58, 35.47], [-0.6, 1.17, 33.49], [-4.81, 0.58, 31.53], [-0.7, 1.17, 29.5], [-4.17, 2.31, 41.29], [-2.39, 1.74, 39.4], [-4.18, 2.31, 37.44], [-2.39, 1.74, 35.47], [-4.19, 2.31, 33.5], [-2.39, 1.78, 31.54], [-4.21, 2.22, 29.49], [-5.37, 4.62, 41.29], [-3.58, 4.04, 39.4], [-5.37, 4.62, 37.44], [-3.58, 4.04, 35.47], [-5.37, 4.61, 33.49], [-3.58, 4.0, 31.53], [-5.26, 4.63, 29.49], [-2.98, 5.77, 41.29], [-1.19, 5.2, 39.4], [-2.98, 5.77, 37.44], [-1.19, 5.2, 35.47], [-2.99, 5.77, 33.49], [-1.16, 5.21, 31.54], [-2.98, 5.78, 29.82], [-1.78, 3.46, 41.29], [0.0, 2.89, 39.4], [-1.79, 3.47, 37.44], [-0.0, 2.89, 35.47], [-1.79, 3.47, 33.5], [-0.0, 2.89, 31.51], [-1.76, 3.58, 29.47]], "largest_force_eV_per_A": 0.052}, "notes_on_the_results": {"warnings": ["Alone, the slab of CrN has states deep in its gap, as a face that isn't fully reconstructed does. Its bare levels, the dipole and the work may therefore be far from a real surface's, and so may the line-up where the crystals hardly bond.", "The Fermi level has reached r²SCAN's own conduction band, whose carriers hold it back, so the barriers are less sure. The edges are read just behind the relaxed atoms."]}, "run_times": ["structure search with the learned potential PET-MAD and D3 (123 atoms): 145 s on 16 vCPUs (AMD EPYC).", "r²SCAN+rVV10 potentials and edges of a bulk crystal in our DFT code (4 atoms): 5 s on 16 vCPUs (AMD EPYC).", "HSE06 band edges of a bulk crystal in our DFT code (4 atoms): 26 s on 16 vCPUs (Intel Xeon).", "r²SCAN+rVV10 relaxation of a slab in our DFT code, 3 runs (35 to 123 atoms): 28 to 2,254 s each on 16 vCPUs (AMD EPYC).", "r²SCAN+rVV10 single point of a slab in our DFT code (123 atoms): 1,046 s on 60 vCPUs (Intel Xeon).", "r²SCAN+rVV10 single point of a slab in our DFT code, 2 runs (35 to 88 atoms): 25 to 132 s each on 16 vCPUs (AMD EPYC)."]}